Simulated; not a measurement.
{"material": "R-3m Ge₄As₂Te₇(0001) on R3m InSe(0001)", "family": "junctions of semiconductors and insulators", "design": {"substrate": "InSe R3m", "film": "Ge4As2Te7", "fit": 1}, "method": "One abrupt interface between two stoichiometric slabs in vacuum, at 0 K, with the film strained to the substrate. Indices are on the axes of each space group's standard setting. Each crystal was relaxed beforehand in r²SCAN+rVV10 in VASP. The learned potential PET-MAD ranked its faces and endings, and with D3 chose the arrangement, and but for magnetic metals and some other magnets set the film's thinning and inner displacements and each slab's far face, which DFT holds as they are. r²SCAN+rVV10 in our DFT code (PAW, 480 eV, dipole correction) relaxed up to 6 Å on each side of the interface, and the same atoms of each slab alone, for up to three pairs of endings. The values are those of the pair with the highest work of separation less the cost of its two cuts, which is the potential's less what the bare slabs gain in DFT. Band edges are those of the unstrained bulk crystals in HSE06, plus any spin–orbit shift, lined up by the atoms' potentials in each slab's middle, and followed to the interface along any field there. The spin–orbit shifts of Ge₄As₂Te₇ are HSE06's own, on that build. They're how far the whole zone's edges move, against the mean potential, when the coupling is turned on. The spin–orbit shifts of InSe are from r²SCAN in VASP.", "check_against_measurements": {"summary": "The valence offsets were compared with published measurements on 103 pairs, whatever face was measured, and the conduction offsets on 40, many of them derived from measured gaps. They were 0.91 and 0.93 eV off (root mean square). Half of the valence offsets were within 0.38 eV, but 19 missed by over 1 eV, and the worst by 3.9 eV. Sorted afterwards, those with a face that is said to be made neutral by a partly filled plane, or with a warning of a field, did no better than predicting no change, and those with a gap of over 6 eV were about 1.2 eV off. The work and the dipole are unchecked. About a fifth of the library was added after this comparison: most of its magnets, ordered alloys and semimetals, every crystal of over 24 atoms, and those with Pr, Nd or a noble gas.", "properties": {"valence offset": {"bar": "missed, with a mean error in a change of 0.92 eV, against a bar of 0.35 and 1.76 for predicting no change", "least_change_taken_as_resolved": "0.95 eV"}, "conduction offset": {"bar": "missed, with a mean error in a change of 0.70 eV, against a bar of 0.35 and 1.42 for predicting no change", "least_change_taken_as_resolved": "0.95 eV"}}}, "known_limit": "Our DFT code often warns that a k-mesh, which is shifted off Γ, lacks the crystal's symmetry. For 107 bulk crystals with that warning, the HSE06 gaps were within 0.1 eV of VASP's. Its effect on the slabs is untested.", "warnings": ["Nothing tests how far the two crystals would react in time, or whether this interface could be grown. Other faces, endings or oxygen contents can give very different values."], "caution": "Some of these results are doubtful; see the notes after them.", "substrate": {"formula": "InSe", "space_group": "R3m", "lattice_lengths_A": [4.022, 4.022, 25.297], "face": "(0001)", "cells_in_the_ending": 1, "outer_planes_before_relaxing": "Se, In at 1.3 Å", "on_the_relaxed_bare_face": "each element's outermost atom lies at a depth of 0.0 Å for Se and 1.3 Å for In", "hse06_gap_eV": 1.12, "r2scan_rvv10_gap_without_spin_orbit_coupling_eV": 0.8, "spin_orbit_coupling_included": true, "bare_ionisation_energy_eV": 5.68, "bare_electron_affinity_eV": 4.55}, "film": {"formula": "Ge4As2Te7", "space_group": "R-3m", "lattice_lengths_A": [4.142, 4.142, 70.963], "face": "(0001)", "cells_in_the_ending": 1, "outer_planes_before_relaxing": "Te, As at 1.5 Å", "on_the_relaxed_bare_face": "each element's outermost atom lies at a depth of 0.0 Å for Te, 1.6 Å for As and 5.2 Å for Ge", "note": "The lattice lengths are the unstrained crystal's, and the bare levels the strained film's.", "hse06_gap_eV": 0.12, "r2scan_rvv10_gap_without_spin_orbit_coupling_eV": 0.11, "spin_orbit_coupling_included": true, "bare_ionisation_energy_eV": 4.3, "bare_electron_affinity_eV": 4.18}, "fit": "1 cell of Ge₄As₂Te₇(0001) on 1 of InSe(0001), with [11-20] along [1-210], in 14.0 Å² and 25 atoms; the film is strained by −2.9% and −2.9% in the plane and +2.9% along its normal", "values": {"valence_offset_eV": 1.23, "conduction_offset_eV": 0.23, "work_of_separation_J_per_m2": 0.29, "shortest_distance_across_A": 3.97, "interface_dipole_eV": -0.14, "alignment": "a broken gap (type III), with the lower conduction edge in InSe and the higher valence edge in Ge₄As₂Te₇"}, "standard_errors": {"valence_offset_eV": 0.2, "conduction_offset_eV": 0.2, "interface_dipole_eV": 0.2}, "definitions": {"valence_offset_eV": "The film's valence edge less the substrate's.", "conduction_offset_eV": "The film's conduction edge less the substrate's.", "work_of_separation_J_per_m2": "The energy to part the interface into two relaxed slabs, with the film still strained.", "shortest_distance_across_A": "The shortest distance between an atom of the substrate and one of the film.", "interface_dipole_eV": "How far joining raises the film's levels against the substrate's, from where a common vacuum level puts them.", "standard_errors": "Rough allowances for tied endings, a field in a slab, charge in r²SCAN's bands or a semimetal's gap on the k-mesh. They aren't statistical, and leave out the method's own error."}, "search": ["the learned potential PET-MAD, with D3's dispersion, relaxed 32 placings, and has a work of separation of 0.32 J/m² for this one", "InSe ends, before relaxing and in one cell of its face, in Se, In at 1.3 Å", "Ge₄As₂Te₇ ends, before relaxing and in one cell of its face, in Te, As at 1.5 Å"], "other_endings": [], "bonding": "shortest distance across 3.97 Å (Te–Se, the film's atom first); contacts within 1.17 times their covalent radii and 0.7 Å of both atoms' shortest: none", "structure": {"cell_A": [[4.022, 0.0, 0.0], [-2.011, 3.483, 0.0], [0.0, 0.0, 60.48]], "symbols": "Se In In Se Se In In Se Se In In Se Te As Te Ge Te Ge Te Ge Te Ge Te As Te", "substrate_atoms": 12, "positions_from_the_learned_potential_A": [[0.0, 0.01, 6.93], [0.0, 2.33, 8.2], [-0.0, 2.32, 11.0], [4.02, 0.0, 12.27], [-0.0, 2.32, 15.37], [2.01, 1.16, 16.64], [2.01, 1.16, 19.43], [0.0, 2.32, 20.7], [2.01, 1.16, 23.8], [2.01, 3.48, 25.06], [2.0, 3.48, 27.86], [2.0, 1.16, 29.14], [3.98, 0.01, 53.55], [-0.04, 2.31, 51.96], [1.97, 1.17, 50.07], [1.97, 3.47, 48.37], [-0.05, 2.33, 46.51], [1.97, 1.14, 44.76], [3.97, 0.0, 42.94], [-0.05, 2.31, 41.14], [1.96, 1.17, 39.36], [1.97, 3.47, 37.54], [-0.05, 2.33, 35.83], [1.97, 1.15, 33.94], [3.98, 0.01, 32.35]], "relaxed_positions_A": [[0.0, 0.01, 6.93], [0.0, 2.33, 8.2], [0.0, 2.32, 11.0], [4.02, 0.0, 12.27], [0.0, 2.32, 15.37], [2.01, 1.16, 16.64], [2.01, 1.16, 19.43], [0.0, 2.32, 20.7], [2.01, 1.16, 23.8], [2.01, 3.48, 25.07], [2.0, 3.48, 27.86], [2.0, 1.16, 29.13], [3.97, 0.01, 53.56], [-0.04, 2.31, 51.96], [1.96, 1.17, 50.08], [1.97, 3.48, 48.37], [-0.05, 2.33, 46.52], [1.96, 1.15, 44.77], [3.97, 0.01, 42.94], [-0.05, 2.31, 41.15], [1.96, 1.17, 39.37], [1.96, 3.48, 37.55], [-0.04, 2.33, 35.82], [1.96, 1.15, 33.93], [3.99, 0.01, 32.37]], "largest_force_eV_per_A": 0.022}, "notes_on_the_results": {"warnings": ["Spin–orbit coupling may close or invert Ge₄As₂Te₇'s gap, so its edges may be out by a few tenths of an eV.", "In r²SCAN's narrower gaps the two crystals' bands overlap, so charge that passes between them may make the offsets too small.", "The comparison with measurements had no search of the whole zone, and took every spin–orbit shift from r²SCAN, so it doesn't test how the edges of Ge₄As₂Te₇ are found here."]}, "run_times": ["structure search with the learned potential PET-MAD and D3 (25 atoms): 104 s on 16 vCPUs (AMD EPYC).", "r²SCAN+rVV10 potentials and edges of a bulk crystal in our DFT code, 2 runs (4 to 13 atoms): 8 s each on 16 vCPUs (AMD EPYC, Intel Xeon).", "HSE06 band edges of a bulk crystal in our DFT code, 2 runs (4 to 13 atoms): 13 to 43 s each on 16 vCPUs (AMD EPYC).", "r²SCAN+rVV10 relaxation of a slab in our DFT code, 3 runs (12 to 25 atoms): 25 to 121 s each on 16 vCPUs (Intel Xeon).", "r²SCAN+rVV10 single point of a slab in our DFT code, 3 runs (12 to 25 atoms): 16 to 39 s each on 16 vCPUs (Intel Xeon).", "HSE06 band edges of InSe, at listed points and over the zone, in our DFT code (4 atoms): 20 s on 16 vCPUs (AMD EPYC).", "HSE06 band edges of Ge₄As₂Te₇, at listed points and over the zone, in our DFT code (13 atoms): 103 s on 16 vCPUs (AMD EPYC).", "HSE06 band edges of Ge₄As₂Te₇ over the zone, without and with spin–orbit coupling, each started from r²SCAN, in our DFT code (13 atoms): 436 s on 16 vCPUs (Intel Xeon)."]}